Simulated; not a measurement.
{"formula": "Mn2Pd8S", "space_group": "P4/mmm", "property": "Bader charges", "method": {"name": "r²SCAN, with Bader's analysis of the density", "program": "our DFT code", "known_error": "In our tests on over 100 crystals, our DFT code's and VASP's mean charges of an element differed by 0.01 e in the median, and by about 0.3 e at most, in perchlorates, where our DFT code's match a calculation with all the electrons."}, "notes": ["Sites are numbered by element in the order of the structure's list, and are given only where an element's atoms differ by 0.05 e or more.", "A Bader charge is not an oxidation state: in a salt it's usually smaller, and in an alloy it also counts how the atoms share the space.", "Our own script averages the atoms' charges, and gives any maximum of the density on a bond between two like atoms of a non-metal or metalloid to those atoms.", "Electrons between the atoms, as in an electride, count as an atom's unless the density has a maximum there.", "The remaining notes are on the crystal's structure and ground state.", "r²SCAN can give a metal moments that are too large, or that the real one lacks, and can choose the wrong order."], "values": {"mean_charges_e": {"Mn": 0.97, "Pd": -0.2, "S": -0.37}, "charges_of_unlike_sites_e": {"Pd1": -0.35, "Pd2": -0.34, "Pd3": -0.05}, "mean_basin_volumes_Å3": {"Mn": 10.9, "Pd": 16.2, "S": 13.7}}, "structure": {"cell": {"a": 3.922, "c": 10.745}, "sites": [["Mn", "2g", 0, 0, 0.3227], ["Pd", "2e", 0, 0.5, 0.5], ["Pd", "2h", 0.5, 0.5, 0.318], ["Pd", "4i", 0, 0.5, 0.1362], ["S", "1c", 0.5, 0.5, 0]], "relaxed_in": "r²SCAN", "starting_structure": "a guess, made by putting other elements into another crystal's structure, and relaxing or resizing it with learned potentials"}, "ground_state": {"method": "r²SCAN", "program": "our DFT code", "energy_above_hull_meV_per_atom": 1, "magnetic_order": "ferromagnetic"}, "run_times": {"this_property": ["Our DFT code, r²SCAN single point with Bader charges (11 atoms, 648 k-points, spin-polarised): 37 s on 16 vCPUs (AMD EPYC)."]}}